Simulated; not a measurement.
{"material": "I4/mcm KN₃(112) on Pca2₁ CoAsS(010)", "family": "junctions of semiconductors and insulators", "design": {"substrate": "CoAsS", "film": "KN3", "fit": 1}, "method": "One abrupt interface between two stoichiometric slabs in vacuum, at 0 K, with the film strained to the substrate. Indices are on the axes of each space group's standard setting. Each crystal was relaxed beforehand in r²SCAN+rVV10 in VASP. The learned potential PET-MAD ranked its faces and endings, and with D3 chose the arrangement, and but for magnetic metals and some other magnets set the film's thinning and inner displacements and each slab's far face, which DFT holds as they are. r²SCAN+rVV10 in our DFT code (PAW, 480 eV, dipole correction) relaxed up to 6 Å on each side of the interface, and the same atoms of each slab alone, for up to three pairs of endings. The values are those of the pair with the highest work of separation less the cost of its two cuts, which is the potential's less what the bare slabs gain in DFT. Band edges are those of the unstrained bulk crystals in HSE06, plus any spin–orbit shift from r²SCAN in VASP, lined up by the atoms' potentials in each slab's middle, and followed to the interface along any field there.", "check_against_measurements": {"summary": "The valence offsets were compared with published measurements on 103 pairs, whatever face was measured, and the conduction offsets on 40, many of them derived from measured gaps. They were 0.91 and 0.93 eV off (root mean square). Half of the valence offsets were within 0.38 eV, but 19 missed by over 1 eV, and the worst by 3.9 eV. Sorted afterwards, those with a face that is said to be made neutral by a partly filled plane, or with a warning of a field, did no better than predicting no change, and those with a gap of over 6 eV were about 1.2 eV off. The work and the dipole are unchecked. About a fifth of the library was added after this comparison: most of its magnets, ordered alloys and semimetals, every crystal of over 24 atoms, and those with Pr, Nd or a noble gas.", "properties": {"valence offset": {"bar": "missed, with a mean error in a change of 0.92 eV, against a bar of 0.35 and 1.76 for predicting no change", "least_change_taken_as_resolved": "0.95 eV"}, "conduction offset": {"bar": "missed, with a mean error in a change of 0.70 eV, against a bar of 0.35 and 1.42 for predicting no change", "least_change_taken_as_resolved": "0.95 eV"}}}, "warnings": ["Nothing tests how far the two crystals would react in time, or whether this interface could be grown. Other faces, endings or oxygen contents can give very different values."], "caution": "Some of these results are doubtful; see the notes after them.", "substrate": {"formula": "CoAsS", "space_group": "Pca2_1", "lattice_lengths_A": [5.544, 5.55, 5.539], "face": "(010)", "cells_in_the_ending": 1, "outer_planes_before_relaxing": "S₂, Co₂ at 0.6 Å, As₂ at 1.3 Å, As₂ at 2.8 Å", "on_the_relaxed_bare_face": "each element's outermost atom lies at a depth of 0.0 Å for S, 0.7 Å for Co and 1.2 Å for As", "hse06_gap_eV": 1.78, "r2scan_rvv10_gap_without_spin_orbit_coupling_eV": 1.12, "spin_orbit_coupling_included": true, "bare_ionisation_energy_eV": 6.12, "bare_electron_affinity_eV": 4.33}, "film": {"formula": "KN3", "space_group": "I4/mcm", "lattice_lengths_A": [6.058, 6.058, 6.907], "face": "(112)", "cells_in_the_ending": 1, "outer_planes_before_relaxing": "N, K₂N₄ at 0.7 Å, N at 1.5 Å, N at 2.7 Å", "on_the_relaxed_bare_face": "each element's outermost atom lies at a depth of 0.0 Å for N and 1.1 Å for K", "note": "The lattice lengths are the unstrained crystal's, and the bare levels the strained film's.", "hse06_gap_eV": 5.52, "r2scan_rvv10_gap_without_spin_orbit_coupling_eV": 4.62, "spin_orbit_coupling_included": false, "bare_ionisation_energy_eV": 5.86, "bare_electron_affinity_eV": 0.34}, "fit": "2 cells of KN₃(112) on 3 of CoAsS(010), with [11-1] along [001], in 92.1 Å² and 256 atoms; the film is strained by +0.7% and −2.9% in the plane and +0.8% along its normal", "values": {"valence_offset_eV": -0.53, "conduction_offset_eV": 3.21, "work_of_separation_J_per_m2": 0.43, "shortest_distance_across_A": 2.05, "interface_dipole_eV": -0.78, "alignment": "straddling (type I), with the lower conduction edge in CoAsS and the higher valence edge in CoAsS"}, "standard_errors": {}, "definitions": {"valence_offset_eV": "The film's valence edge less the substrate's.", "conduction_offset_eV": "The film's conduction edge less the substrate's.", "work_of_separation_J_per_m2": "The energy to part the interface into two relaxed slabs, with the film still strained.", "shortest_distance_across_A": "The shortest distance between an atom of the substrate and one of the film.", "interface_dipole_eV": "How far joining raises the film's levels against the substrate's, from where a common vacuum level puts them."}, "search": ["the learned potential PET-MAD, with D3's dispersion, relaxed 32 placings, and has a work of separation of 0.45 J/m² for this one", "CoAsS ends, before relaxing and in one cell of its face, in S₂, Co₂ at 0.6 Å, As₂ at 1.3 Å, As₂ at 2.8 Å", "KN₃ ends, before relaxing and in one cell of its face, in N, K₂N₄ at 0.7 Å, N at 1.5 Å, N at 2.7 Å"], "other_endings": [], "bonding": "shortest distance across 2.05 Å (N–Co, the film's atom first); contacts within 1.17 times their covalent radii and 0.7 Å of both atoms' shortest: N–Co 1.1 per nm² at 2.05 Å, K–S 4.3 per nm² at 3.22–3.39 Å, K–Co 2.2 per nm² at 3.68–3.70 Å", "structure": {"cell_A": [[5.539, 0.0, 0.0], [0.0, 16.632, 0.0], [0.0, 0.0, 53.76]], "symbols": "S S Co Co As As As As Co Co S S S S Co Co As As As As Co Co S S S S Co Co As As As As Co Co S S S S Co Co As As As As Co Co S S S S Co Co As As As As Co Co S S S S Co Co As As As As Co Co S S S S Co Co As As As As Co Co S S S S Co Co As As As As Co Co S S S S Co Co As As As As Co Co S S S S Co Co As As As As Co Co S S S S Co Co As As As As Co Co S S S S Co Co As As As As Co Co S S N K K N N N N N N K K N N N N N N K K N N N N N N K K N N N N N N K K N N N N N N K K N N N N N N K K N N N N N N K K N N N N N N K K N N N N N N K K N N N N N N K K N N N N N N K K N N N N N N K K N N N N N N K K N N N N N", "substrate_atoms": 144, "positions_from_the_learned_potential_A": [[3.51, 4.84, 6.64], [0.74, 3.47, 6.64], [5.51, 5.44, 7.32], [2.74, 2.87, 7.32], [2.1, 0.67, 7.83], [4.87, 2.1, 7.83], [4.87, 4.87, 9.4], [2.1, 3.44, 9.39], [2.76, 0.04, 10.09], [5.53, 2.73, 10.09], [0.68, 0.66, 10.69], [3.45, 2.11, 10.69], [3.44, 4.89, 12.14], [0.67, 3.43, 12.14], [0.0, 5.52, 12.75], [2.77, 2.8, 12.75], [2.12, 0.66, 13.47], [4.89, 2.11, 13.47], [4.89, 4.88, 14.91], [2.12, 3.44, 14.91], [2.77, 0.03, 15.63], [0.0, 2.74, 15.63], [0.67, 0.65, 16.24], [3.44, 2.12, 16.24], [3.44, 4.89, 17.69], [0.67, 3.43, 17.69], [0.0, 5.52, 18.3], [2.77, 2.8, 18.3], [2.12, 0.66, 19.02], [4.89, 2.11, 19.02], [4.89, 4.88, 20.46], [2.12, 3.44, 20.46], [2.77, 0.03, 21.18], [0.0, 2.74, 21.18], [0.67, 0.65, 21.79], [3.44, 2.12, 21.79], [3.44, 4.88, 23.24], [0.66, 3.42, 23.26], [5.53, 5.49, 23.84], [2.76, 2.81, 23.85], [2.09, 0.67, 24.52], [4.87, 2.11, 24.59], [4.87, 4.9, 26.11], [2.11, 3.45, 26.1], [2.73, 0.08, 26.59], [5.5, 2.71, 26.75], [0.73, 0.62, 27.29], [3.44, 2.03, 27.34], [3.51, 10.38, 6.64], [0.74, 9.02, 6.64], [5.51, 10.98, 7.32], [2.74, 8.42, 7.32], [2.1, 6.22, 7.83], [4.87, 7.64, 7.83], [4.87, 10.41, 9.4], [2.1, 8.99, 9.39], [2.76, 5.59, 10.09], [5.53, 8.27, 10.09], [0.68, 6.21, 10.69], [3.45, 7.65, 10.69], [3.44, 10.43, 12.14], [0.67, 8.97, 12.14], [0.0, 11.06, 12.75], [2.77, 8.34, 12.75], [2.12, 6.21, 13.47], [4.89, 7.65, 13.47], [4.89, 10.42, 14.91], [2.12, 8.98, 14.91], [2.77, 5.57, 15.63], [0.0, 8.29, 15.63], [0.67, 6.2, 16.24], [3.44, 7.66, 16.24], [3.44, 10.43, 17.69], [0.67, 8.97, 17.69], [0.0, 11.06, 18.3], [2.77, 8.34, 18.3], [2.12, 6.21, 19.02], [4.89, 7.65, 19.02], [4.89, 10.42, 20.46], [2.12, 8.98, 20.46], [2.77, 5.57, 21.18], [0.0, 8.29, 21.18], [0.67, 6.2, 21.79], [3.44, 7.66, 21.79], [3.44, 10.42, 23.23], [0.68, 8.98, 23.23], [5.53, 11.04, 23.82], [2.76, 8.36, 23.82], [2.1, 6.22, 24.52], [4.87, 7.64, 24.53], [4.87, 10.41, 26.08], [2.1, 8.99, 26.06], [2.74, 5.65, 26.6], [5.51, 8.23, 26.6], [0.76, 6.27, 27.29], [3.5, 7.63, 27.26], [3.51, 15.93, 6.64], [0.74, 14.56, 6.64], [5.51, 16.53, 7.32], [2.74, 13.96, 7.32], [2.1, 11.76, 7.83], [4.87, 13.18, 7.83], [4.87, 15.96, 9.4], [2.1, 14.53, 9.39], [2.76, 11.13, 10.09], [5.53, 13.81, 10.09], [0.68, 11.75, 10.69], [3.45, 13.2, 10.69], [3.44, 15.98, 12.14], [0.67, 14.51, 12.14], [0.0, 16.6, 12.75], [2.77, 13.89, 12.75], [2.12, 11.75, 13.47], [4.89, 13.2, 13.47], [4.89, 15.97, 14.91], [2.12, 14.52, 14.91], [2.77, 11.12, 15.63], [0.0, 13.83, 15.63], [0.67, 11.74, 16.24], [3.44, 13.21, 16.24], [3.44, 15.98, 17.69], [0.67, 14.51, 17.69], [0.0, 16.6, 18.3], [2.77, 13.89, 18.3], [2.12, 11.75, 19.02], [4.89, 13.2, 19.02], [4.89, 15.97, 20.46], [2.12, 14.52, 20.46], [2.77, 11.12, 21.18], [0.0, 13.83, 21.18], [0.67, 11.74, 21.79], [3.44, 13.21, 21.79], [3.44, 15.97, 23.23], [0.67, 14.54, 23.23], [5.53, 16.59, 23.84], [2.76, 13.9, 23.82], [2.09, 11.76, 24.51], [4.87, 13.18, 24.51], [4.86, 15.95, 26.08], [2.09, 14.53, 26.07], [2.74, 11.18, 26.57], [5.5, 13.76, 26.59], [0.75, 11.79, 27.28], [3.51, 13.13, 27.25], [4.15, 6.72, 47.12], [0.34, 13.01, 46.55], [0.34, 8.74, 46.54], [3.17, 6.72, 46.5], [3.13, 10.88, 46.52], [3.13, 12.05, 46.53], [3.12, 9.7, 46.51], [2.17, 6.72, 45.87], [0.65, 10.87, 44.68], [2.56, 8.79, 43.84], [2.56, 12.97, 43.85], [5.31, 10.88, 43.9], [5.33, 6.71, 43.85], [5.33, 7.89, 43.85], [5.33, 5.54, 43.84], [4.44, 10.87, 43.12], [2.94, 6.71, 41.86], [4.78, 12.95, 41.12], [4.79, 8.79, 41.12], [2.02, 6.71, 41.12], [2.02, 10.87, 41.12], [2.01, 12.04, 41.13], [2.02, 9.7, 41.11], [1.1, 6.71, 40.38], [5.12, 10.87, 39.15], [1.43, 8.79, 38.41], [1.43, 12.95, 38.41], [4.2, 10.87, 38.41], [4.2, 6.71, 38.41], [4.2, 7.88, 38.42], [4.2, 5.55, 38.4], [3.28, 10.87, 37.67], [1.76, 6.71, 36.44], [3.61, 12.95, 35.7], [3.61, 8.79, 35.7], [0.84, 6.71, 35.7], [0.84, 10.87, 35.7], [0.84, 12.04, 35.71], [0.84, 9.7, 35.69], [5.46, 6.71, 34.96], [3.95, 10.87, 33.72], [0.3, 8.78, 32.91], [0.26, 12.98, 32.96], [3.06, 10.86, 32.95], [3.08, 6.68, 33.04], [3.07, 7.86, 33.0], [3.12, 5.51, 33.06], [2.17, 10.86, 32.19], [0.9, 6.51, 31.03], [2.4, 12.99, 30.23], [2.59, 8.65, 30.2], [5.35, 6.49, 30.57], [5.21, 10.78, 30.35], [5.07, 11.94, 30.49], [5.36, 9.62, 30.22], [4.27, 6.45, 30.13], [4.15, 15.03, 47.12], [0.34, 4.7, 46.55], [0.34, 0.42, 46.54], [3.17, 15.03, 46.5], [3.13, 2.56, 46.52], [3.13, 3.74, 46.53], [3.12, 1.38, 46.51], [2.17, 15.03, 45.87], [0.65, 2.56, 44.68], [2.56, 0.47, 43.84], [2.56, 4.65, 43.85], [5.31, 2.56, 43.9], [5.33, 15.03, 43.85], [5.33, 16.2, 43.85], [5.33, 13.86, 43.84], [4.44, 2.56, 43.12], [2.94, 15.03, 41.86], [4.78, 4.63, 41.12], [4.79, 0.48, 41.12], [2.02, 15.03, 41.12], [2.02, 2.56, 41.12], [2.01, 3.72, 41.13], [2.02, 1.39, 41.11], [1.1, 15.03, 40.38], [5.12, 2.56, 39.15], [1.43, 0.47, 38.41], [1.43, 4.64, 38.41], [4.2, 2.55, 38.41], [4.2, 15.03, 38.41], [4.2, 16.2, 38.42], [4.2, 13.86, 38.4], [3.28, 2.55, 37.67], [1.76, 15.03, 36.44], [3.61, 4.63, 35.7], [3.61, 0.48, 35.7], [0.84, 15.03, 35.7], [0.84, 2.56, 35.7], [0.84, 3.72, 35.71], [0.84, 1.39, 35.69], [5.46, 15.03, 34.96], [3.95, 2.57, 33.68], [0.27, 0.51, 32.93], [0.36, 4.65, 33.07], [3.07, 2.6, 32.91], [3.02, 15.07, 32.98], [3.05, 16.25, 32.95], [3.0, 13.9, 33.01], [2.18, 2.62, 32.14], [0.65, 15.11, 30.96], [2.53, 4.49, 29.93], [2.41, 0.54, 30.18], [5.16, 15.13, 30.37], [5.45, 2.57, 29.54], [0.28, 3.31, 28.68], [5.1, 1.86, 30.41], [4.15, 15.16, 29.8]], "relaxed_positions_A": [[3.51, 4.84, 6.64], [0.74, 3.47, 6.64], [5.51, 5.44, 7.32], [2.74, 2.87, 7.32], [2.1, 0.67, 7.83], [4.87, 2.1, 7.83], [4.87, 4.87, 9.4], [2.1, 3.44, 9.39], [2.76, 0.04, 10.09], [5.53, 2.73, 10.09], [0.68, 0.66, 10.69], [3.45, 2.11, 10.69], [3.44, 4.89, 12.14], [0.67, 3.43, 12.14], [0.0, 5.52, 12.75], [2.77, 2.8, 12.75], [2.12, 0.66, 13.47], [4.89, 2.11, 13.47], [4.89, 4.88, 14.91], [2.12, 3.44, 14.91], [2.77, 0.03, 15.63], [0.0, 2.74, 15.63], [0.67, 0.65, 16.24], [3.44, 2.12, 16.24], [3.44, 4.89, 17.69], [0.67, 3.43, 17.69], [0.0, 5.52, 18.3], [2.77, 2.8, 18.3], [2.12, 0.66, 19.02], [4.89, 2.11, 19.02], [4.89, 4.88, 20.46], [2.12, 3.44, 20.46], [2.77, 0.03, 21.18], [0.0, 2.74, 21.18], [0.67, 0.65, 21.79], [3.44, 2.12, 21.79], [3.45, 4.88, 23.25], [0.67, 3.42, 23.26], [5.54, 5.5, 23.87], [2.78, 2.8, 23.87], [2.1, 0.67, 24.54], [4.9, 2.11, 24.61], [4.92, 4.89, 26.13], [2.15, 3.44, 26.09], [2.77, 0.07, 26.61], [5.55, 2.71, 26.76], [0.78, 0.63, 27.31], [3.5, 2.06, 27.35], [3.51, 10.38, 6.64], [0.74, 9.02, 6.64], [5.51, 10.98, 7.32], [2.74, 8.42, 7.32], [2.1, 6.22, 7.83], [4.87, 7.64, 7.83], [4.87, 10.41, 9.4], [2.1, 8.99, 9.39], [2.76, 5.59, 10.09], [5.53, 8.27, 10.09], [0.68, 6.21, 10.69], [3.45, 7.65, 10.69], [3.44, 10.43, 12.14], [0.67, 8.97, 12.14], [0.0, 11.06, 12.75], [2.77, 8.34, 12.75], [2.12, 6.21, 13.47], [4.89, 7.65, 13.47], [4.89, 10.42, 14.91], [2.12, 8.98, 14.91], [2.77, 5.57, 15.63], [0.0, 8.29, 15.63], [0.67, 6.2, 16.24], [3.44, 7.66, 16.24], [3.44, 10.43, 17.69], [0.67, 8.97, 17.69], [0.0, 11.06, 18.3], [2.77, 8.34, 18.3], [2.12, 6.21, 19.02], [4.89, 7.65, 19.02], [4.89, 10.42, 20.46], [2.12, 8.98, 20.46], [2.77, 5.57, 21.18], [0.0, 8.29, 21.18], [0.67, 6.2, 21.79], [3.44, 7.66, 21.79], [3.44, 10.43, 23.23], [0.67, 8.97, 23.23], [5.54, 11.04, 23.85], [2.77, 8.35, 23.85], [2.11, 6.21, 24.54], [4.88, 7.64, 24.54], [4.92, 10.42, 26.08], [2.15, 8.98, 26.06], [2.78, 5.65, 26.61], [5.55, 8.24, 26.62], [0.81, 6.28, 27.3], [3.56, 7.64, 27.27], [3.51, 15.93, 6.64], [0.74, 14.56, 6.64], [5.51, 16.53, 7.32], [2.74, 13.96, 7.32], [2.1, 11.76, 7.83], [4.87, 13.18, 7.83], [4.87, 15.96, 9.4], [2.1, 14.53, 9.39], [2.76, 11.13, 10.09], [5.53, 13.81, 10.09], [0.68, 11.75, 10.69], [3.45, 13.2, 10.69], [3.44, 15.98, 12.14], [0.67, 14.51, 12.14], [0.0, 16.6, 12.75], [2.77, 13.89, 12.75], [2.12, 11.75, 13.47], [4.89, 13.2, 13.47], [4.89, 15.97, 14.91], [2.12, 14.52, 14.91], [2.77, 11.12, 15.63], [0.0, 13.83, 15.63], [0.67, 11.74, 16.24], [3.44, 13.21, 16.24], [3.44, 15.98, 17.69], [0.67, 14.51, 17.69], [0.0, 16.6, 18.3], [2.77, 13.89, 18.3], [2.12, 11.75, 19.02], [4.89, 13.2, 19.02], [4.89, 15.97, 20.46], [2.12, 14.52, 20.46], [2.77, 11.12, 21.18], [0.0, 13.83, 21.18], [0.67, 11.74, 21.79], [3.44, 13.21, 21.79], [3.44, 15.98, 23.24], [0.68, 14.52, 23.23], [5.54, 16.6, 23.86], [2.78, 13.9, 23.85], [2.11, 11.76, 24.52], [4.88, 13.19, 24.52], [4.91, 15.95, 26.07], [2.15, 14.52, 26.07], [2.78, 11.17, 26.58], [5.55, 13.76, 26.6], [0.81, 11.79, 27.27], [3.57, 13.13, 27.25], [4.17, 6.73, 47.06], [0.36, 13.03, 46.49], [0.36, 8.75, 46.49], [3.18, 6.73, 46.44], [3.14, 10.89, 46.46], [3.15, 12.07, 46.47], [3.14, 9.71, 46.46], [2.18, 6.73, 45.81], [0.67, 10.89, 44.63], [2.57, 8.8, 43.79], [2.58, 12.98, 43.8], [5.33, 10.89, 43.85], [5.35, 6.73, 43.79], [5.35, 7.9, 43.79], [5.35, 5.55, 43.79], [4.45, 10.89, 43.06], [2.95, 6.73, 41.81], [4.8, 12.96, 41.06], [4.81, 8.81, 41.07], [2.03, 6.73, 41.07], [2.03, 10.88, 41.07], [2.03, 12.05, 41.08], [2.04, 9.72, 41.05], [1.12, 6.73, 40.32], [5.13, 10.89, 39.1], [1.44, 8.8, 38.35], [1.45, 12.97, 38.36], [4.22, 10.88, 38.35], [4.22, 6.73, 38.35], [4.21, 7.89, 38.37], [4.22, 5.56, 38.34], [3.3, 10.88, 37.61], [1.78, 6.73, 36.39], [3.63, 12.96, 35.64], [3.63, 8.81, 35.65], [0.86, 6.73, 35.64], [0.86, 10.88, 35.64], [0.86, 12.05, 35.66], [0.86, 9.72, 35.63], [5.48, 6.73, 34.9], [3.96, 10.87, 33.66], [0.32, 8.78, 32.88], [0.26, 12.97, 32.93], [3.07, 10.87, 32.89], [3.1, 6.67, 32.97], [3.09, 7.85, 32.95], [3.11, 5.5, 32.98], [2.18, 10.86, 32.13], [0.89, 6.53, 30.99], [2.43, 13.05, 30.26], [2.62, 8.63, 30.21], [5.35, 6.46, 30.5], [5.22, 10.79, 30.26], [5.08, 11.94, 30.43], [5.36, 9.63, 30.09], [4.29, 6.38, 30.02], [4.17, 15.05, 47.06], [0.36, 4.71, 46.49], [0.36, 0.43, 46.49], [3.18, 15.05, 46.44], [3.14, 2.57, 46.46], [3.15, 3.75, 46.47], [3.14, 1.4, 46.46], [2.18, 15.05, 45.81], [0.67, 2.57, 44.63], [2.57, 0.48, 43.79], [2.58, 4.66, 43.8], [5.33, 2.57, 43.85], [5.35, 15.04, 43.79], [5.35, 16.22, 43.79], [5.35, 13.87, 43.79], [4.45, 2.57, 43.06], [2.95, 15.04, 41.81], [4.8, 4.65, 41.06], [4.81, 0.49, 41.07], [2.03, 15.04, 41.07], [2.03, 2.57, 41.07], [2.03, 3.74, 41.08], [2.04, 1.4, 41.05], [1.12, 15.04, 40.32], [5.13, 2.57, 39.1], [1.44, 0.49, 38.35], [1.45, 4.65, 38.36], [4.22, 2.57, 38.35], [4.22, 15.04, 38.35], [4.21, 16.21, 38.37], [4.22, 13.88, 38.34], [3.3, 2.57, 37.61], [1.78, 15.04, 36.39], [3.63, 4.65, 35.64], [3.63, 0.49, 35.65], [0.86, 15.04, 35.64], [0.86, 2.57, 35.64], [0.86, 3.74, 35.66], [0.86, 1.4, 35.63], [5.48, 15.04, 34.9], [3.91, 2.57, 33.71], [0.24, 0.53, 32.94], [0.32, 4.62, 33.01], [3.01, 2.58, 32.97], [3.02, 15.08, 32.93], [3.03, 16.26, 32.91], [3.01, 13.91, 32.95], [2.1, 2.59, 32.22], [0.59, 15.18, 30.88], [2.57, 4.43, 30.1], [2.4, 0.64, 30.22], [5.11, 15.23, 30.26], [5.43, 2.73, 29.6], [0.41, 3.29, 28.68], [4.93, 2.2, 30.51], [4.11, 15.28, 29.66]], "largest_force_eV_per_A": 0.073}, "notes_on_the_results": {"warnings": ["The joined cell has rearranged, moving an atom of N in KN₃ by 1.8 Å, and another search could end elsewhere.", "Alone, the slab of KN₃ has rearranged, moving an atom of N by 1.8 Å. Its bare levels are that slab's, and the work is measured against it."]}, "run_times": ["structure search with the learned potential PET-MAD and D3 (256 atoms): 987 s on 16 vCPUs (AMD EPYC).", "r²SCAN+rVV10 potentials and edges of a bulk crystal in our DFT code, 2 runs (8 to 12 atoms): 4 to 11 s each on 16 vCPUs (AMD EPYC, Intel Xeon).", "HSE06 band edges of a bulk crystal in our DFT code, 2 runs (8 to 12 atoms): 11 to 16 s each on 16 vCPUs (AMD EPYC).", "r²SCAN+rVV10 relaxation of a slab in our DFT code, 3 runs (112 to 256 atoms): 187 to 1,870 s each on 16 vCPUs (AMD EPYC, Intel Xeon).", "r²SCAN+rVV10 single point of a slab in our DFT code, 3 runs (112 to 256 atoms): 41 to 532 s each on 16 vCPUs (AMD EPYC)."]}